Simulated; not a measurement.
{"reaction": "MoOCl4 + HCOOH → Mo(HCOO)(OH)Cl4", "what": "Addition in the gas: the H–HCOO bond of HCOOH adds across Mo=O, with HCOO going to Mo.", "abbreviations": {"HCOO": "formate"}, "about": "One reaction of two uncharged molecules in the gas. The first is a precursor for atomic layer or chemical vapour deposition, a fragment of one or the product of its earlier exchanges, and the other a co-reactant, etchant, by-product or radical that it may meet. Such reactions run where doses overlap, and are only analogues of those on a surface. The reaction was listed by rule, so the same pair may react faster in another way, and its molecules may never have been made. Each is taken as a monomer, though some, such as BH3 and many of Al's, dimerise. Formulas show which atoms are joined, and no multiple bonds.", "method": {"program": "PySCF 2.15.1, in Gaussian basis sets with density fitting. Elements beyond Kr have scalar-relativistic core potentials, and lighter ones no relativity.", "search": "The learned potential OrbMol-v2 searched each molecule's shapes, conformers and spins. It sought the path from random guesses with the bonds half made, and by drawing the free molecules together, and followed each saddle down on both sides. Isomers of one complex are taken to interconvert freely.", "structures": "The lowest few forms of each molecule and the lowest path's saddles were relaxed in ωB97X-D3(BJ), in def2-TZVP with def2-SVP on C and H. So were that path's intermediates, and the reactants' complex and the deepest one where the potential binds them by over 34 kJ/mol, in one whole spin. That functional also gave the harmonic vibrations (by finite differences), the dipoles, the Mayer bond orders and the Hirshfeld charges, whose free atoms are spherical, spin-restricted Hartree–Fock ones.", "energies": "Single points on those structures in def2-TZVPD, with no counterpoise correction. ωB97M-V is the main method, and each molecule has the spin that is lowest in it. Open shells are unrestricted, and so is a singlet saddle, pair's complex or molecule with a partly filled d shell, where ωB97X-D3(BJ) finds that lower. Those states were tested for stability only in that functional, from which the others start. The d⁰ molecules of Cr, Ru and Os were tested too, unless a doubt says otherwise, but are taken as open shells only where all four functionals prefer that by 8 kJ/mol or more, since exact exchange favours it. Other singlet molecules are restricted and untested. r²SCAN has no exact exchange, and usually puts barriers too low. Spin–orbit coupling is left out, but for the levels of free O, OH and halogen atoms, which are from separate first-order PBE0 runs in our DFT code.", "CCSD(T)": "On restricted Hartree–Fock orbitals with a frozen core, in def2-TZVPP, plus MP2's change on going to def2-QZVPP. It isn't extrapolated to a complete basis. Transition metals' outer s and p shells, and the d shells of Ga to Br and In to I, are correlated in these valence bases with no counterpoise correction, which overbinds their saddles and complexes (by up to 26 kJ/mol, or 39%, in a few tests in MP2).", "thermal_terms": "Ideal gases at 1 bar, of rigid rotors with unscaled harmonic vibrations, each in one conformer. The entropy of modes under about 100 cm⁻¹ is damped by Grimme's formula. All the methods share these terms.", "rates": "Transition-state theory from the free reactants over each saddle, with Eckart's tunnelling. That is in series with their meeting, as hard spheres 5 Å across, and with the products' parting, by detailed balance with such a meeting (or for a single product, with its falling apart at kT/h). They're forward rates, in the limit of high pressure, with any complex in a steady state. An error of 10 kJ/mol changes one eightfold at 300 °C. The shared entropies' error can be tenfold too, and isn't in the spread."}, "known_errors": ["Against measurements on small molecules, ωB97M-V missed three of our five marks. Its reaction enthalpies are off by 7 kJ/mol on average (8%) in 27 cases with no transition metal, which passed, and by 20 (24%) in 14 with one, which missed. Its 16 rates of abstraction are off threefold on average, which passed. Its 12 other rates are off twentyfold, and their changes between like cases by 106%, which missed. The worst are its only two of transition metals: Ti(NMe2)4 with NH3 is ten million times too slow, for no known reason, and Fe(CO)4 with H2, which changes spin, 20,000 times too fast. Its 20 activation energies are off by 7 kJ/mol (42%), which missed. In that order CCSD(T), which lacks that Ti case, is off by 6%, 16%, elevenfold, eightfold and 21%. Four more cases have no calculated rate. Nearly all the rates are of silanes and germanes, and none is of Mo, W, Ru, Rh or Ir, nor of an exchange between centres, a silylation, an addition to an oxo or a transfer of O.", "In 47 random cases with a rate, most of them small, a separate search from other random starts gave one over ten times higher in 1 (2%), by 300,000 times, and over ten times lower in 2.", "DFT refines only the potential's lowest saddle for a stage, unless that fails. "], "molecules": {"MoOCl4": {"spin": "singlet", "charges_e": ["Mo +0.82"], "dipole_D": 0.01, "symmetry_number": 4}, "HCOOH": {"spin": "singlet", "reacting_bonds": ["H–O 0.97 Å, order 0.95"], "dipole_D": 1.52, "symmetry_number": 1}, "Mo(HCOO)(OH)Cl4": {"spin": "singlet", "reacting_bonds": ["Mo–O 1.84 Å, order 1.04; summed over that group's 2 donor atoms, 1.09", "H–O 0.97 Å, order 0.92"], "charges_e": ["Mo +0.84"], "dipole_D": 3.03, "symmetry_number": 1}}, "the_parted_bond_in_the_product": "H–O 6.19 Å, order 0.00", "reaction_enthalpy_at_298_K_kJ_mol": {"ωB97M-V": 92.1, "PW6B95-D3(BJ)": 76.9, "PBE0-D3(BJ)": 77.0, "r²SCAN-D4": 56.4, "CCSD(T)": 96.7, "range": "40.3 kJ/mol, 50% of their mean size", "signs": "agree"}, "of_which_zero_point_kJ_mol": -0.3, "reaction_entropy_at_298_K_J_mol_K": -150.1, "ωB97M-V_reaction_free_energy_at_1_bar_kJ_mol": {"100 °C": 148.9, "200 °C": 164.7, "300 °C": 180.4, "400 °C": 195.9}, "paths": [{"whole_spin": "singlet", "tries": 192, "path": "The lowest found. A lower one may exist.", "stages": [{"saddle_between": "the reactants' complex and the product, by descents in DFT", "imaginary_mode_cm-1": "48i", "enthalpy_over_the_free_reactants_at_298_K_kJ_mol": {"ωB97M-V": 105.5, "PW6B95-D3(BJ)": 91.7, "PBE0-D3(BJ)": 91.2, "r²SCAN-D4": 70.6, "CCSD(T)": 110.1, "range": "39.5 kJ/mol, 42% of their mean size", "signs": "agree"}, "of_which_zero_point_kJ_mol": -1.3, "entropy_at_298_K_J_mol_K": -165.6, "parting": ["H–O 3.26 Å, order 0.00"], "forming": ["Mo–O 1.88 Å, order 0.97; summed over that group's 2 donor atoms, 1.02", "H–O 0.97 Å, order 0.92"], "charge_on_the_first_reactants_atoms_e": -0.05, "structure_Å": "Mo 0.00 0.00 0.00; Cl -1.30 1.58 1.04; Cl 1.56 0.56 1.55; Cl 1.35 -1.72 -0.83; Cl 1.03 1.22 -1.58; O -0.70 -1.41 0.92; O -1.41 -0.14 -1.23; C -2.71 -0.53 -1.07; H -3.35 0.32 -0.78; O -3.07 -1.65 -1.24; H -0.57 -2.35 0.73"}]}], "rates": {"°C": [100, 200, 300, 400], "log10_rate_constant_cm3_per_molecule_and_s": {"ωB97M-V": [-29.9, -26.6, -24.5, -22.9], "PW6B95-D3(BJ)": [-28.0, -25.1, -23.2, -21.8], "PBE0-D3(BJ)": [-27.9, -25.0, -23.1, -21.8], "r²SCAN-D4": [-25.0, -22.8, -21.3, -20.2], "CCSD(T)": [-30.5, -27.1, -24.9, -23.3], "range": [5.5, 4.3, 3.6, 3.1]}, "ωB97M-V_log10_chance_per_collision": [-20.4, -17.2, -15.1, -13.6], "ωB97M-V_limited_at_300_°C_by": "a saddle", "ωB97M-V_tunnelling_factor_at_the_highest_saddle": [1.0, 1.0, 1.0, 1.0]}, "doubts": ["A single product has to lose its energy in collisions, so at a reactor's low pressure the rate can be far lower, or the product may fall apart in another way.", "Some of these results are doubtful; see the notes after them."], "notes_on_the_results": {"doubts": ["In ωB97X-D3(BJ) Mo(HCOO)(OH)Cl4 has a singlet form at least 106 kJ/mol lower, in which one O–H bond has parted and a new H–O bond has formed, so it may not last."]}, "run_times": ["search over shapes, conformers and spins, with the learned potential OrbMol-v2, 3 runs (5 to 11 atoms): 21 to 37 s each on 4 vCPUs (AMD EPYC, Intel Xeon).", "ωB97X-D3(BJ) relaxations and vibrations, and single points in four functionals, in PySCF (6 atoms): 326 s on 8 vCPUs (AMD EPYC).", "ωB97X-D3(BJ) relaxations and vibrations, and single points in four functionals, in PySCF (5 atoms): 63 s on 4 vCPUs (AMD EPYC).", "ωB97X-D3(BJ) relaxations and vibrations, and single points in four functionals, in PySCF (11 atoms): 2,548 s on 16 vCPUs (AMD EPYC).", "search for a reaction's path, with the learned potential OrbMol-v2, 2 runs (11 atoms): 289 to 386 s each on 16 vCPUs (AMD EPYC).", "ωB97X-D3(BJ) saddle search and vibrations, and single points in four functionals, in PySCF (11 atoms): 3,341 s on 16 vCPUs (AMD EPYC).", "CCSD(T) in a triple-zeta basis, and MP2 in that and a quadruple-zeta one, in PySCF, 2 runs (11 atoms): 3,523 to 5,366 s each on 32 vCPUs (AMD EPYC).", "CCSD(T) in a triple-zeta basis, and MP2 in that and a quadruple-zeta one, in PySCF (6 atoms): 504 s on 8 vCPUs (AMD EPYC).", "CCSD(T) in a triple-zeta basis, and MP2 in that and a quadruple-zeta one, in PySCF (5 atoms): 26 s on 4 vCPUs (AMD EPYC)."]}